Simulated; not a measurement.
{"formula": "V10Si6P", "space_group": "P-31m", "property": "plasma frequency and Fermi velocity", "method": {"name": "r²SCAN", "program": "The DFT code and BoltzTraP2 26.3.1", "known_error": "In our tests on 28 metals, its plasma frequencies missed the measured ones by 13% in the median and were mostly too high, most of all in the magnets Fe and FeSn, at 1.7 and 2.6 times the measured."}, "notes": ["BoltzTraP2 interpolated the bands from 2048 irreducible k-points. The sums over the Fermi surface are at 300 K, without spin–orbit coupling. The plasma frequency is Drude's, unscreened. All electrons are taken to have one mean free path λ, which isn't calculated. Correlations that make electrons heavier are left out.", "These are the figures of the magnetic order that is given, and can change much with that order."], "caution": "The crystal's structure or ground state is in some doubt; see the notes after the results.", "values": {"plasma_frequency_eV": 2.45, "rms_fermi_velocity_1e5_m_per_s": 2.16, "resistivity_times_mean_free_path_1e-16_ohm_m2": 19.0, "lowest_plasma_frequency_eV": 2.43, "highest_plasma_frequency_eV": 2.5, "resistivity_times_mean_free_path_along_best_axis_1e-16_ohm_m2": 18.9, "resistivity_times_mean_free_path_along_worst_axis_1e-16_ohm_m2": 19.1, "spin_polarisation_of_current_percent": -19}, "structure": {"cell": {"a": 7.207, "c": 4.861}, "sites": [["V", "2c", "1/3", "2/3", 0], ["V", "2d", "1/3", "2/3", 0.5], ["V", "6k", 0.2578, 0, 0.2634], ["Si", "6k", 0.3972, 0, 0.7501], ["P", "1a", 0, 0, 0]], "relaxed_in": "r²SCAN", "starting_structure": "a guess, made by putting other elements into another crystal's structure, and relaxing or resizing it with learned potentials"}, "ground_state": {"method": "r²SCAN", "program": "dft", "energy_above_hull_meV_per_atom": 0, "magnetic_order": "ferromagnetic", "kind_of_order_is_decided_in_this_method": false}, "notes_on_the_results": {"notes": ["The plasma frequency is 2.43 eV in the ab plane and 2.50 along c, with a root mean square of 2.45.", "The resistivity times λ is 18.9 × 10⁻¹⁶ Ω m² in the ab plane and 19.1 along c, with a harmonic mean of 19.0.", "The mean plasma frequency is 1.56 eV for the majority spin and 1.90 eV for the minority spin, which add in squares. In these sums the two spins have 0.27 and 0.37 states per eV and atom, with root-mean-square velocities of 2.11 and 2.19 × 10⁵ m/s. With one relaxation time, the current's spin polarisation is 19%, in favour of the minority spin.", "The remaining notes are on the crystal's structure and ground state.", "The magnetic order is undecided, since the lowest states are too close to rank with confidence. DFT often gives a metal weak moments that the real one lacks, so this one's may not be real."]}, "run_times": {"this_property": ["r²SCAN single point with band energies, 13 runs (17 atoms, 490 k-points, spin-polarised): from 39 s (bands at 64 k-points) to 76 s (bands at 512 k-points) on 16 vCPUs (AMD EPYC), summing to 13 min.", "BoltzTraP2, band interpolation and Boltzmann transport, 5 runs (17 atoms): from 7 s (22 bands, 64 irreducible k-points) to 45 s (23 bands, 2,048 irreducible k-points) on 4 vCPUs (AMD EPYC), summing to 82 s.", "Together these used 3.6 vCPU-hours."]}}